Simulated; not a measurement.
{"reaction": "SiH2I2 + SiHCl → SiH2ISiHClI", "what": "Insertion in the gas: SiHCl inserts into the Si–I bond.", "about": "One reaction of two uncharged molecules in the gas. The first is a precursor for atomic layer or chemical vapour deposition, a fragment of one or the product of its earlier exchanges, and the other a co-reactant, etchant, by-product or radical that it may meet. Such reactions run where doses overlap, and are only analogues of those on a surface. The reaction was listed by rule, so the same pair may react faster in another way, and its molecules may never have been made. Each is taken as a monomer, though some, such as BH3 and many of Al's, dimerise. Formulas show which atoms are joined, and no multiple bonds.", "method": {"program": "PySCF 2.15.1, in Gaussian basis sets with density fitting. Elements beyond Kr have scalar-relativistic core potentials, and lighter ones no relativity.", "search": "The learned potential OrbMol-v2 searched each molecule's shapes, conformers and spins. It sought the path from random guesses with the bonds half made, and by drawing the free molecules together, and followed each saddle down on both sides. Isomers of one complex are taken to interconvert freely.", "structures": "The lowest few forms of each molecule and the lowest path's saddles were relaxed in ωB97X-D3(BJ), in def2-TZVP with def2-SVP on C and H. So were that path's intermediates, and the reactants' complex and the deepest one where the potential binds them by over 34 kJ/mol, in one whole spin. That functional also gave the harmonic vibrations (by finite differences), the dipoles, the Mayer bond orders and the Hirshfeld charges, whose free atoms are spherical, spin-restricted Hartree–Fock ones.", "energies": "Single points on those structures in def2-TZVPD, with no counterpoise correction. ωB97M-V is the main method, and each molecule has the spin that is lowest in it. Open shells are unrestricted, and so is a singlet saddle, pair's complex or molecule with a partly filled d shell, where ωB97X-D3(BJ) finds that lower. Those states were tested for stability only in that functional, from which the others start. The d⁰ molecules of Cr, Ru and Os were tested too, unless a doubt says otherwise, but are taken as open shells only where all four functionals prefer that by 8 kJ/mol or more, since exact exchange favours it. Other singlet molecules are restricted and untested. r²SCAN has no exact exchange, and usually puts barriers too low. Spin–orbit coupling is left out, but for the levels of free O, OH and halogen atoms, which are from separate first-order PBE0 runs in our DFT code.", "CCSD(T)": "On restricted Hartree–Fock orbitals with a frozen core, in def2-TZVPP, plus MP2's change on going to def2-QZVPP. It isn't extrapolated to a complete basis. Transition metals' outer s and p shells, and the d shells of Ga to Br and In to I, are correlated in these valence bases with no counterpoise correction, which overbinds their saddles and complexes (by up to 26 kJ/mol, or 39%, in a few tests in MP2).", "thermal_terms": "Ideal gases at 1 bar, of rigid rotors with unscaled harmonic vibrations, each in one conformer. The entropy of modes under about 100 cm⁻¹ is damped by Grimme's formula. All the methods share these terms.", "rates": "Transition-state theory from the free reactants over each saddle, with Eckart's tunnelling. That is in series with their meeting, as hard spheres 5 Å across, and with the products' parting, by detailed balance with such a meeting (or for a single product, with its falling apart at kT/h). They're forward rates, in the limit of high pressure, with any complex in a steady state. An error of 10 kJ/mol changes one eightfold at 300 °C. The shared entropies' error can be tenfold too, and isn't in the spread."}, "known_errors": ["Against measurements on small molecules, ωB97M-V missed three of our five marks. Its reaction enthalpies are off by 7 kJ/mol on average (8%) in 27 cases with no transition metal, which passed, and by 20 (24%) in 14 with one, which missed. Its 16 rates of abstraction are off threefold on average, which passed. Its 12 other rates are off twentyfold, and their changes between like cases by 106%, which missed. The worst are its only two of transition metals: Ti(NMe2)4 with NH3 is ten million times too slow, for no known reason, and Fe(CO)4 with H2, which changes spin, 20,000 times too fast. Its 20 activation energies are off by 7 kJ/mol (42%), which missed. In that order CCSD(T), which lacks that Ti case, is off by 6%, 16%, elevenfold, eightfold and 21%. Four more cases have no calculated rate. Nearly all the rates are of silanes and germanes, and none is of Mo, W, Ru, Rh or Ir, nor of an exchange between centres, a silylation, an addition to an oxo or a transfer of O.", "In 47 random cases with a rate, most of them small, a separate search from other random starts gave one over ten times higher in 1 (2%), by 300,000 times, and over ten times lower in 2.", "DFT refines only the potential's lowest saddle for a stage, unless that fails. "], "molecules": {"SiH2I2": {"spin": "singlet", "reacting_bonds": ["Si–I 2.41 Å, order 1.18"], "charges_e": ["Si +0.24"], "dipole_D": 0.84, "symmetry_number": 2}, "SiHCl": {"spin": "singlet", "dipole_D": 1.05, "symmetry_number": 1}, "SiH2ISiHClI": {"spin": "singlet", "reacting_bonds": ["Si–Si 2.31 Å, order 0.92", "Si–I 2.41 Å, order 1.18"], "charges_e": ["Si +0.19", "Si +0.20"], "dipole_D": 0.79, "symmetry_number": 1}}, "the_parted_bond_in_the_product": "Si–I 3.79 Å, order 0.03", "reaction_enthalpy_at_298_K_kJ_mol": {"ωB97M-V": -184.3, "PW6B95-D3(BJ)": -197.2, "PBE0-D3(BJ)": -212.9, "r²SCAN-D4": -212.7, "CCSD(T)": -193.6, "range": "28.6 kJ/mol, 14% of their mean size", "signs": "agree"}, "of_which_zero_point_kJ_mol": 9.5, "reaction_entropy_at_298_K_J_mol_K": -159.9, "ωB97M-V_reaction_free_energy_at_1_bar_kJ_mol": {"100 °C": -124.0, "200 °C": -107.1, "300 °C": -90.3, "400 °C": -73.6}, "paths": [{"whole_spin": "singlet", "tries": 192, "path": "The lowest found. A lower one may exist.", "stages": [{"saddle_between": "the reactants' complex and the product, by descents in DFT", "imaginary_mode_cm-1": "136i", "enthalpy_over_the_free_reactants_at_298_K_kJ_mol": {"ωB97M-V": -8.7, "PW6B95-D3(BJ)": -30.8, "PBE0-D3(BJ)": -42.0, "r²SCAN-D4": -41.2, "CCSD(T)": -11.8, "range": "33.3 kJ/mol, 124% of their mean size", "signs": "agree"}, "of_which_zero_point_kJ_mol": 5.5, "entropy_at_298_K_J_mol_K": -167.3, "parting": ["Si–I 2.55 Å, order 0.83"], "forming": ["Si–Si 2.54 Å, order 0.66", "Si–I 2.66 Å, order 0.70"], "charge_on_the_first_reactants_atoms_e": 0.02, "structure_Å": "I 0.00 0.00 0.00; Si 0.62 -0.83 -2.33; H -0.51 -0.97 -3.27; H 1.83 -1.67 -2.38; I 1.57 1.33 -3.15; Si -0.43 -2.52 -0.74; H -1.82 -2.62 -0.19; Cl 0.70 -3.61 0.60"}], "lowest_complexes_found": [{"what": "the reactants' complex", "enthalpy_over_the_free_reactants_at_298_K_kJ_mol": {"ωB97M-V": -30.7, "PW6B95-D3(BJ)": -42.2, "PBE0-D3(BJ)": -46.6, "r²SCAN-D4": -41.2, "range": "15.9 kJ/mol, 40% of their mean size", "signs": "agree"}, "entropy_at_298_K_J_mol_K": -154.0, "parting": ["Si–I 2.44 Å, order 1.02"], "forming": ["Si–Si 3.53 Å, order 0.07", "Si–I 2.81 Å, order 0.49"], "charge_on_the_first_reactants_atoms_e": 0.2}]}], "rates": {"°C": [100, 200, 300, 400], "log10_rate_constant_cm3_per_molecule_and_s": {"ωB97M-V": [-14.0, -14.1, -14.1, -14.1], "PW6B95-D3(BJ)": [-10.9, -11.7, -12.1, -12.4], "PBE0-D3(BJ)": [-9.7, -10.5, -11.1, -11.6], "r²SCAN-D4": [-9.8, -10.6, -11.2, -11.6], "CCSD(T)": [-13.6, -13.8, -13.9, -13.9], "range": [4.3, 3.6, 3.0, 2.5]}, "ωB97M-V_log10_chance_per_collision": [-4.5, -4.6, -4.7, -4.8], "ωB97M-V_limited_at_300_°C_by": "a saddle", "ωB97M-V_tunnelling_factor_at_the_highest_saddle": [1.0, 1.0, 1.0, 1.0]}, "doubts": ["A single product has to lose its energy in collisions, so at a reactor's low pressure the rate can be far lower, or the product may fall apart in another way.", "Some of these results are doubtful; see the notes after them."], "notes_on_the_results": {"doubts": ["Its highest saddle lies below the free reactants in electronic energy, where transition-state theory overstates the rate. No barrier was sought on the way into the complex before it."]}, "run_times": ["search over shapes, conformers and spins, with the learned potential OrbMol-v2, 3 runs (3 to 8 atoms): 13 to 16 s each on 4 vCPUs (AMD EPYC).", "ωB97X-D3(BJ) relaxations and vibrations, and single points in four functionals, in PySCF, 2 runs (3 to 5 atoms): 33 to 118 s each on 4 vCPUs (AMD EPYC).", "ωB97X-D3(BJ) relaxations and vibrations, and single points in four functionals, in PySCF (8 atoms): 326 s on 8 vCPUs (AMD EPYC).", "search for a reaction's path, with the learned potential OrbMol-v2, 2 runs (8 atoms): 141 to 238 s each on 16 vCPUs (AMD EPYC).", "ωB97X-D3(BJ) saddle search and vibrations, and single points in four functionals, in PySCF, 2 runs (8 atoms): 812 to 1,134 s each on 8 vCPUs (AMD EPYC).", "ωB97X-D3(BJ) relaxation of a complex, its vibrations, and single points in four functionals, in PySCF, 2 runs (8 atoms): 446 to 662 s each on 8 vCPUs (AMD EPYC).", "CCSD(T) in a triple-zeta basis, and MP2 in that and a quadruple-zeta one, in PySCF, 3 runs (8 atoms): 686 to 948 s each on 16 vCPUs (AMD EPYC).", "CCSD(T) in a triple-zeta basis, and MP2 in that and a quadruple-zeta one, in PySCF (5 atoms): 122 s on 8 vCPUs (AMD EPYC).", "CCSD(T) in a triple-zeta basis, and MP2 in that and a quadruple-zeta one, in PySCF (3 atoms): 40 s on 4 vCPUs (AMD EPYC)."]}